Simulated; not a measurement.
{"formula": "CaP2N4", "space_group": "Cc", "property": "lattice thermal conductivity", "of": {"temperature_K": 300}, "method": {"name": "the phonons' Boltzmann equation with three-phonon, four-phonon and isotope scattering, and wave-like tunnelling between branches, on forces from r²SCAN", "program": "The DFT code, phono3py 4.13 and FourPhonon 1.3, with our own scripts for the force constants", "known_error": "In our test of r²SCAN near 300 K on 44 crystals that are bonded in three dimensions, it lay typically 13% above single crystals' measured values and 50% above polycrystals', and one in ten was off by a factor of 2."}, "notes": ["The crystal is taken as perfectly ordered, and any mixing of its elements on one kind of site, as in a solid solution, would usually lower the conductivity, and greatly if their masses differ widely.", "The conductivity is a mean over directions, for the perfect lattice as it is at 0 K, whether or not that survives to this temperature.", "The force constants were fitted to the forces in 142 randomly displaced supercells, with Born charges found by perturbation theory with r²SCAN.", "The strongest bonds set the cubic forces' share, which says little of a loosely held atom.", "The carriers' medians are weighted by the heat that each mode carries, and that of the free path needn't be the product of the other two. These medians follow whichever modes still carry the heat, so more scattering can raise them.", "Branches are counted from the lowest at each wavevector.", "The phonons' mesh has 630 wavevectors, and a listed mode's share of the heat is that of all its equivalent wavevectors together. The modes nearest Γ also stand for the longer waves that the mesh misses, so their shares, and those of the lowest frequencies, depend on the mesh.", "Tunnelling between branches is in the conductivity, and is left out of the shares of the heat and of the medians.", "An element's sites are numbered in the order in which the structure lists them.", "Wavevectors q are in the reciprocal axes of the conventional cell.", "The remaining notes are on the crystal's structure and ground state.", "The gap in r²SCAN is typically 20 to 30% too narrow, by our tests."], "caution": "The crystal's structure or ground state is in some doubt; see the notes after the results.", "values": {"conductivity_W_per_m_K": 7.1, "conductivity_by_axis_W_per_m_K": {"a": 6.5, "b": 5.3, "c": 8.7}, "principal_conductivities_W_per_m_K": [5.3, 6.5, 9.5], "isotopically_pure_conductivity_W_per_m_K": 7.1, "conductivity_in_100_nm_grains_W_per_m_K": 5.0, "conductivity_by_axis_within_one_100_nm_grain_W_per_m_K": {"a": 4.5, "b": 3.9, "c": 5.8}, "frequency_below_which_heat_is_carried_in_100_nm_grains_cm-1": {"50%": 123, "90%": 477}, "percent_of_heat_by_the_lowest_three_branches_in_100_nm_grains": 53, "lattice_thermal_diffusivity_mm2_per_s": 3.4, "isochoric_heat_capacity_MJ_per_m3_K": 2.1, "heat_carriers": {"median_free_path_nm": 27, "median_speed_km_per_s": 4.1, "median_lifetime_ps": 6.6, "percent_of_heat_capacity_that_carries_half_the_heat": 0.98}, "frequency_below_which_heat_is_carried_cm-1": {"50%": 91, "90%": 412}, "percent_of_heat_by_frequency_cm-1": {"0 to 100": 56, "100 to 200": 21, "200 to 300": 8, "300 to 400": 4, "400 to 500": 4, "500 to 600": 2, "over 600": 4}, "percent_of_heat_by_branch": {"1": 20, "2": 25, "3": 21, "4": 3, "5": 4, "6": 3, "7 to 42": 25}, "modes_that_carry_the_most_heat": [{"branch": 3, "at": "q = (1/7, 0, −1/9)", "equivalent_wavevectors": 2, "frequency_cm-1": 68, "speed_km_per_s": 8.3, "lifetime_ps": 27, "percent_of_heat": 4.2}, {"branch": 1, "at": "q = (1/7, 0, −1/9)", "equivalent_wavevectors": 2, "frequency_cm-1": 35, "speed_km_per_s": 5.0, "lifetime_ps": 58, "percent_of_heat": 3.2}, {"branch": 3, "at": "q = (1/7, 1/5, −1/9)", "equivalent_wavevectors": 4, "frequency_cm-1": 77, "speed_km_per_s": 8.1, "lifetime_ps": 12, "percent_of_heat": 2.7}, {"branch": 2, "at": "q = (0, 1/5, 1/9)", "equivalent_wavevectors": 4, "frequency_cm-1": 59, "speed_km_per_s": 5.2, "lifetime_ps": 23, "percent_of_heat": 2.4}, {"branch": 3, "at": "q = (0, 0, 1/9)", "equivalent_wavevectors": 2, "frequency_cm-1": 82, "speed_km_per_s": 8.6, "lifetime_ps": 13, "percent_of_heat": 2.3}, {"branch": 2, "at": "q = (0, 0, 1/9)", "equivalent_wavevectors": 2, "frequency_cm-1": 51, "speed_km_per_s": 4.9, "lifetime_ps": 37, "percent_of_heat": 2.2}, {"branch": 3, "at": "q = (0, 1/5, 1/9)", "equivalent_wavevectors": 4, "frequency_cm-1": 95, "speed_km_per_s": 7.8, "lifetime_ps": 7.8, "percent_of_heat": 1.9}, {"branch": 2, "at": "q = (0, 1/5, 0)", "equivalent_wavevectors": 2, "frequency_cm-1": 33, "speed_km_per_s": 5.7, "lifetime_ps": 37, "percent_of_heat": 1.9}], "heat_capacity_weighted_anharmonic_linewidth_percent_of_frequency": 1.2, "cubic_forces_at_classical_thermal_displacements_percent_of_harmonic": 11, "four_phonon_percent_of_heat_carrying_phonons_scattering": 7, "tunnelling_percent_of_conductivity": 4}, "structure": {"cell": {"a": 6.896, "b": 11.502, "c": 5.325, "beta": 129.46}, "sites": [["Ca", "4a", 0, 0.1299, 0], ["P", "4a", 0.0099, 0.4793, 0.1313], ["P", "4a", 0.3095, 0.1853, 0.7864], ["N", "4a", 0.0294, 0.2367, 0.591], ["N", "4a", 0.1848, 0.492, 0.0233], ["N", "4a", 0.2685, 0.0626, 0.9044], ["N", "4a", 0.3978, 0.1561, 0.5649]], "relaxed_in": "r²SCAN", "starting_structure": "a guess, made by putting other elements into another crystal's structure, and relaxing or resizing it with learned potentials"}, "ground_state": {"method": "r²SCAN", "program": "dft", "energy_above_hull_meV_per_atom": 77, "magnetic_order": "none"}, "notes_on_the_results": {"notes": ["The direction of the lowest principal value lies along b.", "The conductivity would be 8% higher without four-phonon scattering, and 1% lower in the relaxation-time approximation.", "Our own correction for the longest sound waves, which phono3py's mesh samples poorly, gives 14% of the conductivity.", "The grains' walls are taken to scatter every phonon. The conductivity in grains includes 0.31 W/(m K) of tunnelling, which was calculated again with the walls' scattering added to the modes' widths. The values by axis within one grain include tunnelling.", "Tunnelling isn't calculated again for the mean values without four-phonon scattering and with one isotope of each element, but is held at 0.31 W/(m K).", "By the fitted force constants, the lowest optical mode at Γ is 120 cm⁻¹, with 80% of its kinetic energy on Ca and 10% on P; and the lowest mode of the waves that double the cell, at q = (1/2, 1/2, 0), is 81 cm⁻¹, with 44% of its kinetic energy on Ca, 32% on N (11% on N4 and 10% on N2) and 24% on P (15% on P1). A mode can be low because its atoms are heavy, so these shares needn't show which atom is held most loosely.", "A separate calculation of its harmonic spectrum, by frozen waves, found no imaginary mode at its own wavevectors.", "The remaining notes are on the crystal's structure and ground state.", "The crystal lies 77 meV per atom above another structure of this formula, one from our own calculations in space group Ama2."]}, "run_times": {"this_property": ["Drawing of randomly displaced supercells: 3 s on 4 vCPUs (Intel Xeon).", "r²SCAN single point, 78 runs: from 10 s (42 atoms, 4 k-points) to 24 s (42 atoms, 12 k-points) on 4 vCPUs (AMD EPYC), summing to 23 min.", "r²SCAN single point, 68 runs: from 6 s (56 atoms, 2×2×2 k-mesh) to 13 s (70 atoms, 2×2×2 k-mesh) on 16 vCPUs (AMD EPYC), summing to 10 min.", "r²SCAN DFPT permittivity and Born charges with their ground state (14 atoms, 60 k-points, further k-points of its own for the field's response): 15 s on 16 vCPUs (AMD EPYC).", "phono3py and FourPhonon, phonon Boltzmann transport with three-phonon scattering and randomly sampled four-phonon processes, after a fit of force constants to given forces (14 atoms, 630 three-phonon q-points): 10 min on 16 vCPUs (Intel Xeon).", "Together these used 6.9 vCPU-hours."]}}